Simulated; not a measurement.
{"material": "Fm-3m LiBr(110) on Cmcm Sr₃Sn₂O₇(100)", "family": "junctions of semiconductors and insulators", "design": {"substrate": "Sr3Sn2O7", "film": "LiBr", "fit": 1}, "method": "One abrupt interface between two stoichiometric slabs in vacuum, at 0 K, with the film strained to the substrate. Indices are on the axes of each space group's standard setting. Each crystal was relaxed beforehand in r²SCAN+rVV10 in VASP. The learned potential PET-MAD ranked its faces and endings, and with D3 chose the arrangement, and but for magnetic metals and some other magnets set the film's thinning and inner displacements and each slab's far face, which DFT holds as they are. r²SCAN+rVV10 in our DFT code (PAW, 480 eV, dipole correction) relaxed up to 6 Å on each side of the interface, and the same atoms of each slab alone, for up to three pairs of endings. The values are those of the pair with the highest work of separation less the cost of its two cuts, which is the potential's less what the bare slabs gain in DFT. Band edges are those of the unstrained bulk crystals in HSE06, plus any spin–orbit shift from r²SCAN in VASP, lined up by the atoms' potentials in each slab's middle, and followed to the interface along any field there.", "check_against_measurements": {"summary": "The valence offsets were compared with published measurements on 103 pairs, whatever face was measured, and the conduction offsets on 40, many of them derived from measured gaps. They were 0.91 and 0.93 eV off (root mean square). Half of the valence offsets were within 0.38 eV, but 19 missed by over 1 eV, and the worst by 3.9 eV. Sorted afterwards, those with a face that is said to be made neutral by a partly filled plane, or with a warning of a field, did no better than predicting no change, and those with a gap of over 6 eV were about 1.2 eV off. The work and the dipole are unchecked. About a fifth of the library was added after this comparison: most of its magnets, ordered alloys and semimetals, every crystal of over 24 atoms, and those with Pr, Nd or a noble gas.", "properties": {"valence offset": {"bar": "missed, with a mean error in a change of 0.92 eV, against a bar of 0.35 and 1.76 for predicting no change", "least_change_taken_as_resolved": "0.95 eV"}, "conduction offset": {"bar": "missed, with a mean error in a change of 0.70 eV, against a bar of 0.35 and 1.42 for predicting no change", "least_change_taken_as_resolved": "0.95 eV"}}}, "known_limit": "Our DFT code often warns that a k-mesh, which is shifted off Γ, lacks the crystal's symmetry. For 107 bulk crystals with that warning, the HSE06 gaps were within 0.1 eV of VASP's. Its effect on the slabs is untested.", "warnings": ["Nothing tests how far the two crystals would react in time, or whether this interface could be grown. Other faces, endings or oxygen contents can give very different values."], "caution": "Some of these results are doubtful; see the notes after them.", "substrate": {"formula": "Sr3Sn2O7", "space_group": "Cmcm", "lattice_lengths_A": [20.533, 5.791, 5.709], "face": "(100)", "cells_in_the_ending": 1, "outer_planes_before_relaxing": "Sr₂O₂, Sn₂O₂ at 1.9 Å, O₂ at 2.3 Å", "on_the_relaxed_bare_face": "each element's outermost atom lies at a depth of 0.0 Å for O, 0.2 Å for Sr and 2.0 Å for Sn", "hse06_gap_eV": 4.13, "r2scan_rvv10_gap_without_spin_orbit_coupling_eV": 3.16, "spin_orbit_coupling_included": true, "bare_ionisation_energy_eV": 5.35, "bare_electron_affinity_eV": 1.22}, "film": {"formula": "LiBr", "space_group": "Fm-3m", "lattice_lengths_A": [5.442, 5.442, 5.442], "face": "(110)", "cells_in_the_ending": 1, "outer_planes_before_relaxing": "LiBr, LiBr at 1.9 Å", "on_the_relaxed_bare_face": "each element's outermost atom lies at a depth of 0.0 Å for Br and 0.4 Å for Li", "note": "The lattice lengths are the unstrained crystal's, and the bare levels the strained film's.", "hse06_gap_eV": 6.13, "r2scan_rvv10_gap_without_spin_orbit_coupling_eV": 5.91, "spin_orbit_coupling_included": true, "bare_ionisation_energy_eV": 7.37, "bare_electron_affinity_eV": 1.23}, "fit": "3 cells of LiBr(110) on 2 of Sr₃Sn₂O₇(100), with [001] along [001], in 66.1 Å² and 156 atoms; the film is strained by +4.9% and +0.3% in the plane and −1.3% along its normal", "values": {"valence_offset_eV": 0.47, "conduction_offset_eV": 2.47, "work_of_separation_J_per_m2": 0.79, "shortest_distance_across_A": 1.78, "interface_dipole_eV": 2.48, "alignment": "staggered (type II), with the lower conduction edge in Sr₃Sn₂O₇ and the higher valence edge in LiBr"}, "standard_errors": {}, "definitions": {"valence_offset_eV": "The film's valence edge less the substrate's.", "conduction_offset_eV": "The film's conduction edge less the substrate's.", "work_of_separation_J_per_m2": "The energy to part the interface into two relaxed slabs, with the film still strained.", "shortest_distance_across_A": "The shortest distance between an atom of the substrate and one of the film.", "interface_dipole_eV": "How far joining raises the film's levels against the substrate's, from where a common vacuum level puts them."}, "search": ["the learned potential PET-MAD, with D3's dispersion, relaxed 32 placings, and has a work of separation of 0.85 J/m² for this one", "Sr₃Sn₂O₇ ends, before relaxing and in one cell of its face, in Sr₂O₂, Sn₂O₂ at 1.9 Å, O₂ at 2.3 Å", "LiBr ends, before relaxing and in one cell of its face, in LiBr, LiBr at 1.9 Å"], "other_endings": [], "bonding": "shortest distance across 1.78 Å (Li–O, the film's atom first); contacts within 1.17 times their covalent radii and 0.7 Å of both atoms' shortest: Li–O 4.5 per nm² at 1.78–1.89 Å, Br–Sr 7.6 per nm² at 3.02–3.33 Å", "structure": {"cell_A": [[5.709, 0.0, 0.0], [0.0, 11.582, 0.0], [0.0, 0.0, 51.2]], "symbols": "O O Sr Sr O O Sn Sn O O Sr Sr O O O O Sn Sn O O Sr Sr O O O O Sr Sr O O Sn Sn O O Sr Sr O O O O Sn Sn O O Sr Sr O O O O Sr Sr O O Sn Sn O O Sr Sr O O O O Sn Sn O O Sr Sr O O O O Sr Sr O O Sn Sn O O Sr Sr O O O O Sn Sn O O Sr Sr O O Li Br Li Br Li Br Li Br Li Br Li Br Li Br Li Br Li Br Li Br Li Br Li Br Li Br Li Br Li Br Li Br Li Br Li Br Li Br Li Br Li Br Li Br Li Br Li Br Li Br Li Br Li Br Li Br Li Br Li Br", "substrate_atoms": 96, "positions_from_the_learned_potential_A": [[1.44, 1.78, 6.82], [4.27, 4.01, 6.82], [1.43, 4.23, 7.04], [4.27, 1.55, 7.04], [2.85, 11.57, 8.58], [5.7, 0.0, 8.57], [1.43, 1.44, 8.82], [4.28, 4.35, 8.82], [2.86, 2.89, 9.14], [0.01, 2.9, 9.13], [4.28, 1.47, 10.85], [1.43, 4.32, 10.85], [4.28, 4.74, 10.84], [1.42, 1.05, 10.84], [2.85, 2.9, 12.56], [0.0, 2.9, 12.56], [4.28, 4.35, 12.86], [1.43, 1.44, 12.86], [2.85, 0.0, 13.1], [0.0, 0.0, 13.1], [4.28, 1.51, 14.67], [1.43, 4.28, 14.67], [4.28, 4.03, 14.88], [1.43, 1.76, 14.88], [1.43, 4.65, 17.05], [4.28, 1.14, 17.05], [1.43, 1.39, 17.27], [4.28, 4.41, 17.27], [2.85, 2.9, 18.84], [0.0, 2.9, 18.84], [1.43, 4.34, 19.08], [4.28, 1.45, 19.08], [2.85, 0.0, 19.38], [0.0, 0.0, 19.38], [4.34, 4.33, 21.06], [1.43, 1.45, 21.11], [4.37, 1.79, 21.07], [1.28, 4.03, 21.08], [3.03, 5.59, 22.76], [0.17, 5.99, 23.07], [4.25, 1.45, 23.06], [1.43, 4.34, 23.1], [2.65, 2.72, 23.06], [5.56, 3.06, 23.28], [4.17, 4.28, 24.83], [1.45, 1.5, 24.94], [4.01, 1.39, 25.03], [1.66, 4.44, 25.17], [1.44, 7.57, 6.82], [4.27, 9.8, 6.82], [1.43, 10.02, 7.04], [4.27, 7.35, 7.04], [2.85, 5.78, 8.58], [5.7, 5.8, 8.57], [1.43, 7.23, 8.82], [4.28, 10.14, 8.82], [2.86, 8.68, 9.14], [0.01, 8.69, 9.13], [4.28, 7.26, 10.85], [1.43, 10.12, 10.85], [4.28, 10.53, 10.84], [1.42, 6.84, 10.84], [2.85, 8.69, 12.56], [0.0, 8.69, 12.56], [4.28, 10.14, 12.86], [1.43, 7.23, 12.86], [2.85, 5.79, 13.1], [0.0, 5.79, 13.1], [4.28, 7.3, 14.67], [1.43, 10.07, 14.67], [4.28, 9.82, 14.88], [1.43, 7.55, 14.88], [1.43, 10.44, 17.05], [4.28, 6.93, 17.05], [1.43, 7.18, 17.27], [4.28, 10.2, 17.27], [2.85, 8.69, 18.84], [0.0, 8.69, 18.84], [1.43, 10.13, 19.08], [4.28, 7.24, 19.08], [2.85, 5.79, 19.38], [0.0, 5.79, 19.38], [4.36, 10.12, 21.08], [1.45, 7.21, 21.12], [4.34, 7.6, 21.14], [1.28, 9.76, 21.13], [3.04, 11.36, 22.77], [0.19, 0.18, 23.03], [4.22, 7.26, 23.18], [1.44, 10.11, 23.18], [2.53, 8.4, 23.26], [5.46, 8.89, 23.57], [4.26, 10.51, 25.12], [1.34, 7.12, 25.02], [3.97, 6.8, 25.15], [1.72, 10.5, 25.18], [5.39, 2.72, 44.04], [2.53, 2.72, 44.38], [2.53, 0.8, 42.65], [5.37, 0.79, 42.44], [5.36, 2.72, 40.49], [2.52, 2.71, 40.57], [2.52, 0.79, 38.69], [5.38, 0.79, 38.69], [5.38, 2.72, 36.79], [2.52, 2.72, 36.79], [2.52, 0.79, 34.89], [5.38, 0.79, 34.89], [5.38, 2.72, 32.99], [2.52, 2.72, 32.99], [2.41, 0.81, 31.0], [5.38, 0.8, 31.19], [5.1, 2.61, 29.31], [2.46, 2.76, 29.13], [1.46, 10.45, 26.99], [5.58, 0.71, 27.55], [5.39, 6.58, 44.04], [2.53, 6.58, 44.38], [2.53, 4.66, 42.65], [5.37, 4.65, 42.44], [5.36, 6.58, 40.49], [2.52, 6.57, 40.57], [2.52, 4.65, 38.69], [5.38, 4.65, 38.69], [5.38, 6.58, 36.79], [2.52, 6.58, 36.79], [2.52, 4.65, 34.89], [5.38, 4.65, 34.89], [5.38, 6.58, 32.99], [2.52, 6.58, 32.99], [2.51, 4.58, 31.04], [5.38, 4.65, 31.17], [5.64, 6.57, 29.48], [2.45, 6.58, 28.96], [1.73, 4.3, 27.05], [5.12, 4.7, 27.65], [5.39, 10.44, 44.04], [2.53, 10.44, 44.38], [2.53, 8.52, 42.65], [5.37, 8.51, 42.44], [5.36, 10.44, 40.49], [2.52, 10.44, 40.57], [2.52, 8.51, 38.69], [5.38, 8.51, 38.69], [5.38, 10.44, 36.79], [2.52, 10.44, 36.79], [2.52, 8.51, 34.89], [5.38, 8.51, 34.89], [5.38, 10.44, 32.99], [2.52, 10.44, 32.99], [2.51, 8.56, 31.07], [5.41, 8.5, 31.14], [5.23, 10.52, 29.41], [2.66, 10.42, 29.23], [4.02, 6.86, 26.92], [5.55, 8.63, 27.45]], "relaxed_positions_A": [[1.44, 1.78, 6.82], [4.27, 4.01, 6.82], [1.43, 4.23, 7.04], [4.27, 1.55, 7.04], [2.85, 11.57, 8.58], [5.7, 0.0, 8.57], [1.43, 1.44, 8.82], [4.28, 4.35, 8.82], [2.86, 2.89, 9.14], [0.01, 2.9, 9.13], [4.28, 1.47, 10.85], [1.43, 4.32, 10.85], [4.28, 4.74, 10.84], [1.42, 1.05, 10.84], [2.85, 2.9, 12.56], [0.0, 2.9, 12.56], [4.28, 4.35, 12.86], [1.43, 1.44, 12.86], [2.85, 0.0, 13.1], [0.0, 0.0, 13.1], [4.28, 1.51, 14.67], [1.43, 4.28, 14.67], [4.28, 4.03, 14.88], [1.43, 1.76, 14.88], [1.43, 4.65, 17.05], [4.28, 1.14, 17.05], [1.43, 1.39, 17.27], [4.28, 4.41, 17.27], [2.85, 2.9, 18.84], [0.0, 2.9, 18.84], [1.43, 4.34, 19.08], [4.28, 1.45, 19.08], [2.85, 0.0, 19.38], [0.0, 0.0, 19.38], [4.34, 4.33, 21.06], [1.43, 1.45, 21.1], [4.37, 1.79, 21.07], [1.28, 4.03, 21.08], [3.02, 5.6, 22.77], [0.16, 5.98, 23.07], [4.25, 1.45, 23.06], [1.43, 4.34, 23.1], [2.65, 2.73, 23.06], [5.57, 3.05, 23.29], [4.17, 4.28, 24.83], [1.45, 1.49, 24.93], [4.01, 1.37, 25.02], [1.66, 4.43, 25.17], [1.44, 7.57, 6.82], [4.27, 9.8, 6.82], [1.43, 10.02, 7.04], [4.27, 7.35, 7.04], [2.85, 5.78, 8.58], [5.7, 5.8, 8.57], [1.43, 7.23, 8.82], [4.28, 10.14, 8.82], [2.86, 8.68, 9.14], [0.01, 8.69, 9.13], [4.28, 7.26, 10.85], [1.43, 10.12, 10.85], [4.28, 10.53, 10.84], [1.42, 6.84, 10.84], [2.85, 8.69, 12.56], [0.0, 8.69, 12.56], [4.28, 10.14, 12.86], [1.43, 7.23, 12.86], [2.85, 5.79, 13.1], [0.0, 5.79, 13.1], [4.28, 7.3, 14.67], [1.43, 10.07, 14.67], [4.28, 9.82, 14.88], [1.43, 7.55, 14.88], [1.43, 10.44, 17.05], [4.28, 6.93, 17.05], [1.43, 7.18, 17.27], [4.28, 10.2, 17.27], [2.85, 8.69, 18.84], [0.0, 8.69, 18.84], [1.43, 10.13, 19.08], [4.28, 7.24, 19.08], [2.85, 5.79, 19.38], [0.0, 5.79, 19.38], [4.36, 10.12, 21.08], [1.45, 7.21, 21.12], [4.34, 7.6, 21.14], [1.29, 9.76, 21.13], [3.03, 11.37, 22.77], [0.18, 0.17, 23.03], [4.22, 7.26, 23.18], [1.44, 10.11, 23.17], [2.54, 8.4, 23.25], [5.47, 8.89, 23.55], [4.26, 10.49, 25.09], [1.34, 7.13, 25.01], [3.96, 6.81, 25.15], [1.72, 10.49, 25.17], [5.39, 2.73, 44.08], [2.52, 2.73, 44.42], [2.52, 0.8, 42.69], [5.37, 0.8, 42.48], [5.36, 2.73, 40.54], [2.52, 2.72, 40.61], [2.52, 0.79, 38.74], [5.37, 0.79, 38.74], [5.37, 2.72, 36.84], [2.52, 2.72, 36.84], [2.52, 0.79, 34.94], [5.37, 0.79, 34.94], [5.37, 2.72, 33.04], [2.52, 2.72, 33.04], [2.4, 0.81, 31.01], [5.37, 0.81, 31.21], [5.13, 2.61, 29.31], [2.46, 2.77, 29.15], [1.46, 10.45, 26.98], [5.58, 0.71, 27.56], [5.39, 6.59, 44.08], [2.52, 6.59, 44.42], [2.52, 4.66, 42.69], [5.37, 4.66, 42.48], [5.36, 6.59, 40.54], [2.52, 6.58, 40.61], [2.52, 4.65, 38.74], [5.37, 4.65, 38.74], [5.37, 6.59, 36.84], [2.52, 6.59, 36.84], [2.52, 4.65, 34.94], [5.37, 4.65, 34.94], [5.37, 6.59, 33.04], [2.52, 6.59, 33.04], [2.53, 4.59, 31.05], [5.37, 4.66, 31.2], [5.64, 6.58, 29.48], [2.47, 6.59, 29.0], [1.73, 4.31, 27.05], [5.13, 4.71, 27.66], [5.39, 10.45, 44.08], [2.52, 10.45, 44.42], [2.52, 8.52, 42.69], [5.37, 8.52, 42.48], [5.36, 10.45, 40.54], [2.52, 10.44, 40.61], [2.52, 8.52, 38.74], [5.37, 8.52, 38.74], [5.37, 10.45, 36.84], [2.52, 10.45, 36.84], [2.52, 8.52, 34.94], [5.37, 8.52, 34.94], [5.37, 10.45, 33.04], [2.52, 10.45, 33.04], [2.52, 8.55, 31.08], [5.4, 8.51, 31.16], [5.22, 10.51, 29.41], [2.64, 10.42, 29.25], [4.02, 6.86, 26.92], [5.54, 8.62, 27.46]], "largest_force_eV_per_A": 0.045}, "notes_on_the_results": {"warnings": ["The joined cell has rearranged, moving an atom of Li in LiBr by 2.3 Å, and another search could end elsewhere."]}, "run_times": ["structure search with the learned potential PET-MAD and D3 (156 atoms): 486 s on 16 vCPUs (AMD EPYC).", "r²SCAN+rVV10 potentials and edges of a bulk crystal in our DFT code, 2 runs (2 to 24 atoms): 5 to 11 s each on 16 vCPUs (AMD EPYC).", "HSE06 band edges of a bulk crystal in our DFT code (24 atoms): 8 s on 60 vCPUs (AMD EPYC).", "HSE06 band edges of a bulk crystal in our DFT code (2 atoms): 5 s on 16 vCPUs (AMD EPYC).", "r²SCAN+rVV10 relaxation of a slab in our DFT code, 3 runs (60 to 156 atoms): 26 to 442 s each on 16 vCPUs (AMD EPYC, Intel Xeon).", "r²SCAN+rVV10 single point of a slab in our DFT code, 3 runs (60 to 156 atoms): 33 to 153 s each on 16 vCPUs (AMD EPYC, Intel Xeon)."]}